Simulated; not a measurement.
{"material": "P2₁/m Nb₂Se₃(10-1) on Fm-3m BaSe(100)", "family": "metals on semiconductors and insulators", "design": {"substrate": "BaSe", "film": "Nb2Se3", "fit": 1}, "method": "One abrupt interface between two stoichiometric slabs in vacuum, at 0 K, with the film strained to the substrate. Indices are on the axes of each space group's standard setting. Each crystal was relaxed beforehand in r²SCAN+rVV10 in VASP. The learned potential PET-MAD ranked its faces and endings, and with D3 chose the arrangement, and but for magnetic metals and some other magnets set the film's thinning and inner displacements and each slab's far face, which DFT holds as they are. r²SCAN+rVV10 in our DFT code (PAW, 480 eV, dipole correction) relaxed up to 6 Å on each side of the interface, and the same atoms of each slab alone, for up to three pairs of endings. The values are those of the pair with the highest work of separation less the cost of its two cuts, which is the potential's less what the bare slabs gain in DFT. Band edges are those of the unstrained bulk crystals in HSE06, plus any spin–orbit shift from r²SCAN in VASP, lined up by the atoms' potentials in each slab's middle, and followed to the interface along any field there.", "check_against_measurements": {"summary": "The barriers were compared with published measurements on 249 pairs, whatever face was measured and with a pair's two barriers related by its measured gap, and were 0.45 eV off for electrons and 0.53 for holes (root mean square), with the largest misses on wide gaps. Their differences between two substrates under one metal beat predicting none, though for electrons only narrowly without the gaps of over 5 eV, but those between two metals on one substrate didn't: they were 0.44 eV off against 0.38, though 70% of those measured at 0.2 eV or more had the right sign. The works were compared with those of 62 pairs, mostly from liquid drops on ceramics or glass and then raised by 28% (the median by which the solid metals' calculated surface energies exceed their liquids' measured surface tensions), and were 0.76 J/m² too high on average, most of all on nitrides, SiC and diamond, and their differences were worse than predicting none (1.04 against 0.54 J/m²). The dipole is unchecked. Where two metals' barriers were calculated to differ by 0.65 eV or more, the measured difference was typically a third of that, so a ranking of metals is the calculation's, and may not hold in real contacts. The 25 electron barriers that were calculated at 0.6 eV or less, with 1.5 eV or more for holes, were 0.5 eV too low on average. About a fifth of the library was added after this comparison: most of its magnets, ordered alloys and semimetals, every crystal of over 24 atoms, and those with Pr, Nd or a noble gas. Eleven electron barriers with those metals, seven of them Cr's, were then 0.77 eV off, or 0.43 without Cr on BN, which was 2.2 eV too low. Three more were stopped unfinished.", "properties": {"electron barrier": {"bar": "missed, with an error in a change of substrate of 0.63 eV, against a bar of 0.40 and 1.31 for predicting no change", "least_change_taken_as_resolved": "0.65 eV"}, "hole barrier": {"bar": "missed, with an error in a change of substrate of 0.80 eV, against a bar of 0.40 and 1.71 for predicting no change", "least_change_taken_as_resolved": "0.8 eV"}}, "failed": {"a barrier's change between two metals on one substrate": "an error of 0.44 eV, against a bar of 0.40 and 0.38 for predicting no change", "work of separation": "an error in a change of 1.04 J/m², against a bar of 0.45 and 0.54 for predicting no change"}}, "known_limit": "Against measurements of liquid metals on crystals with a gap, this method's works of separation did worse than predicting no change. They are those of ideal, clean faces, and can be many times the measured ones, above all on diamond, SiC and nitrides. Our DFT code often warns that a k-mesh, which is shifted off Γ, lacks the crystal's symmetry. For 107 bulk crystals with that warning, the HSE06 gaps were within 0.1 eV of VASP's. Its effect on the slabs is untested.", "warnings": ["Nothing tests how far the two crystals would react in time, or whether this interface could be grown. Other faces, endings or oxygen contents can give very different values."], "substrate": {"formula": "BaSe", "space_group": "Fm-3m", "lattice_lengths_A": [6.609, 6.609, 6.609], "face": "(100)", "cells_in_the_ending": 1, "outer_planes_before_relaxing": "BaSe, BaSe at 3.3 Å", "on_the_relaxed_bare_face": "each element's outermost atom lies at a depth of 0.0 Å for Se and 0.0 Å for Ba", "hse06_gap_eV": 2.67, "r2scan_rvv10_gap_without_spin_orbit_coupling_eV": 2.31, "spin_orbit_coupling_included": true, "bare_ionisation_energy_eV": 4.77, "bare_electron_affinity_eV": 2.1}, "film": {"formula": "Nb2Se3", "space_group": "P2_1/m", "lattice_lengths_A": [6.554, 3.453, 9.237], "face": "(10-1)", "cells_in_the_ending": 1, "outer_planes_before_relaxing": "Se₂, NbSe at 0.6 Å, Nb₂ at 1.8 Å, NbSe at 3.1 Å", "on_the_relaxed_bare_face": "each element's outermost atom lies at a depth of 0.0 Å for Se and 1.0 Å for Nb", "note": "The lattice lengths are the unstrained crystal's, and the bare levels the strained film's.", "bare_work_function_eV": 4.85}, "fit": "2 cells of Nb₂Se₃(10-1) on 3 of BaSe(100), with [010] along [001], in 65.5 Å² and 76 atoms; the film is strained by −0.5% and −4.3% in the plane and +1.8% along its normal", "values": {"electron_barrier_eV": 1.82, "hole_barrier_eV": 0.85, "work_of_separation_J_per_m2": 0.45, "shortest_distance_across_A": 3.34, "interface_dipole_eV": 0.92}, "standard_errors": {}, "definitions": {"electron_barrier_eV": "The substrate's conduction edge less the Fermi level.", "hole_barrier_eV": "The Fermi level less the substrate's valence edge.", "work_of_separation_J_per_m2": "The energy to part the interface into two relaxed slabs, with the film still strained.", "shortest_distance_across_A": "The shortest distance between an atom of the substrate and one of the film.", "interface_dipole_eV": "How far joining raises the film's levels against the substrate's, from where a common vacuum level puts them."}, "search": ["the learned potential PET-MAD, with D3's dispersion, relaxed 32 placings, and has a work of separation of 0.54 J/m² for this one", "BaSe ends, before relaxing and in one cell of its face, in BaSe, BaSe at 3.3 Å", "Nb₂Se₃ ends, before relaxing and in one cell of its face, in Se₂, NbSe at 0.6 Å, Nb₂ at 1.8 Å, NbSe at 3.1 Å"], "other_endings": [], "bonding": "shortest distance across 3.34 Å (Se–Ba, the film's atom first); contacts within 1.17 times their covalent radii and 0.7 Å of both atoms' shortest: Se–Ba 9.2 per nm² at 3.34–3.81 Å, Nb–Ba 1.5 per nm² at 3.84 Å", "structure": {"cell_A": [[4.673, 4.673, 0.0], [-9.347, 4.673, 0.0], [0.0, 0.0, 43.2]], "symbols": "Ba Se Ba Se Ba Se Ba Se Ba Se Ba Se Ba Se Ba Se Ba Se Ba Se Ba Se Ba Se Ba Se Ba Se Ba Se Ba Se Ba Se Ba Se Se Se Se Nb Nb Nb Nb Se Se Se Se Se Se Nb Nb Nb Nb Se Se Se Se Se Se Nb Nb Nb Nb Se Se Se Se Se Se Nb Nb Nb Nb Se Se Se", "substrate_atoms": 36, "positions_from_the_learned_potential_A": [[-2.33, 7.01, 7.08], [-4.67, 4.68, 7.06], [-4.67, 4.68, 10.31], [-2.34, 7.02, 10.32], [-2.34, 7.01, 13.63], [-4.67, 4.67, 13.63], [-4.67, 4.67, 16.93], [-2.34, 7.01, 16.93], [-2.35, 7.02, 20.25], [-4.66, 4.66, 20.21], [-4.7, 4.69, 23.58], [-2.28, 6.95, 23.38], [2.34, 2.34, 7.08], [0.0, 0.01, 7.06], [0.0, 0.01, 10.31], [2.34, 2.34, 10.32], [2.34, 2.34, 13.63], [0.0, 0.0, 13.63], [0.0, 0.0, 16.93], [-7.01, 7.01, 16.93], [-7.0, 7.0, 20.23], [-0.02, 0.02, 20.22], [-0.01, 0.01, 23.58], [2.32, 2.35, 23.34], [-2.33, 2.34, 7.08], [0.0, 4.68, 7.06], [0.0, 4.68, 10.31], [-2.34, 2.34, 10.32], [-2.34, 2.34, 13.63], [0.0, 4.67, 13.63], [0.0, 4.67, 16.93], [-2.34, 2.34, 16.93], [-2.35, 2.34, 20.33], [0.0, 4.67, 20.25], [0.01, 4.65, 23.56], [-2.38, 2.38, 23.74], [-4.15, 8.82, 36.05], [1.75, 5.25, 36.14], [-3.84, 3.84, 35.61], [-6.34, 4.0, 35.17], [3.06, 3.95, 34.4], [-2.16, 2.15, 34.25], [-4.41, 4.42, 33.09], [-6.96, 4.62, 32.83], [-0.84, 0.84, 32.56], [0.5, 6.51, 32.39], [-4.54, 4.54, 30.13], [-5.57, 7.9, 30.02], [-1.77, 1.77, 29.64], [0.38, 6.65, 29.42], [-6.65, 4.16, 28.34], [-0.12, 0.11, 28.19], [-2.41, 2.41, 27.25], [-4.92, 2.54, 26.9], [-5.8, 5.81, 26.54], [2.43, 4.54, 26.51], [-6.49, 6.49, 36.05], [-0.58, 2.92, 36.14], [-1.5, 6.18, 35.61], [-4.0, 6.34, 35.17], [0.72, 1.62, 34.4], [0.17, 4.49, 34.25], [-2.08, 6.75, 33.09], [-4.62, 6.96, 32.83], [1.5, 3.17, 32.56], [-1.84, 4.17, 32.39], [-2.19, 6.87, 30.18], [-7.9, 5.57, 30.02], [0.56, 4.11, 29.74], [-1.97, 4.29, 29.42], [-4.16, 6.66, 28.35], [2.21, 2.46, 28.19], [-0.05, 4.73, 27.39], [-2.54, 4.92, 26.9], [-3.5, 8.17, 26.41], [0.13, 2.24, 26.51]], "relaxed_positions_A": [[-2.33, 7.01, 7.08], [-4.67, 4.68, 7.06], [-4.67, 4.68, 10.31], [-2.34, 7.02, 10.32], [-2.34, 7.01, 13.63], [-4.67, 4.67, 13.63], [-4.67, 4.67, 16.93], [-2.34, 7.01, 16.93], [-2.35, 7.02, 20.22], [-4.65, 4.65, 20.24], [-4.69, 4.7, 23.53], [-2.29, 6.97, 23.39], [2.34, 2.34, 7.08], [0.0, 0.01, 7.06], [0.0, 0.01, 10.31], [2.34, 2.34, 10.32], [2.34, 2.34, 13.63], [0.0, 0.0, 13.63], [0.0, 0.0, 16.93], [-7.01, 7.01, 16.93], [-7.0, 7.0, 20.19], [-0.02, 0.03, 20.25], [0.01, -0.01, 23.55], [2.33, 2.35, 23.32], [-2.33, 2.34, 7.08], [0.0, 4.68, 7.06], [0.0, 4.68, 10.31], [-2.34, 2.34, 10.32], [-2.34, 2.34, 13.63], [0.0, 4.67, 13.63], [0.0, 4.67, 16.93], [-2.34, 2.34, 16.93], [-2.34, 2.34, 20.3], [-0.0, 4.67, 20.28], [0.01, 4.66, 23.52], [-2.38, 2.38, 23.86], [-4.15, 8.81, 36.05], [1.75, 5.24, 36.14], [-3.84, 3.83, 35.61], [-6.34, 3.99, 35.17], [3.06, 3.94, 34.4], [-2.16, 2.14, 34.25], [-4.41, 4.4, 33.09], [-6.96, 4.61, 32.83], [-0.84, 0.82, 32.56], [0.5, 6.5, 32.39], [-4.54, 4.53, 30.12], [-5.54, 7.89, 30.0], [-1.77, 1.76, 29.63], [0.37, 6.65, 29.4], [-6.55, 4.2, 28.33], [-0.16, 0.14, 28.16], [-2.37, 2.36, 27.21], [-4.9, 2.53, 26.89], [-5.84, 5.82, 26.47], [2.44, 4.51, 26.44], [-6.49, 6.47, 36.05], [-0.58, 2.9, 36.14], [-1.5, 6.16, 35.61], [-4.0, 6.33, 35.17], [0.72, 1.6, 34.4], [0.17, 4.48, 34.25], [-2.08, 6.74, 33.09], [-4.62, 6.94, 32.83], [1.5, 3.16, 32.56], [-1.84, 4.16, 32.39], [-2.2, 6.86, 30.13], [-7.89, 5.54, 29.99], [0.57, 4.1, 29.72], [-1.98, 4.3, 29.4], [-4.22, 6.55, 28.33], [2.22, 2.47, 28.18], [-0.02, 4.69, 27.36], [-2.54, 4.9, 26.9], [-3.49, 8.16, 26.46], [0.16, 2.23, 26.44]], "largest_force_eV_per_A": 0.06}, "run_times": ["structure search with the learned potential PET-MAD and D3 (76 atoms): 131 s on 16 vCPUs (AMD EPYC).", "r²SCAN+rVV10 potentials and edges of a bulk crystal in our DFT code (2 atoms): 7 s on 16 vCPUs (Intel Xeon).", "HSE06 band edges of a bulk crystal in our DFT code (2 atoms): 6 s on 16 vCPUs (AMD EPYC).", "r²SCAN+rVV10 relaxation of a slab in our DFT code, 3 runs (36 to 76 atoms): 25 to 400 s each on 16 vCPUs (AMD EPYC).", "r²SCAN+rVV10 single point of a slab in our DFT code, 3 runs (36 to 76 atoms): 44 to 262 s each on 16 vCPUs (AMD EPYC, Intel Xeon)."]}